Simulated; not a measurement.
{"series": "Thermal ALD on NiAl(110) from Ni(tmeda)Cl2", "what_changes": "the co-reactant", "about": "These values are gathered from the members' own records, and the series may have further members that aren't given here. A pair of members is compared in the methods that have both. The methods disagree on it if two put it in opposite orders, each by more than any stated margin, and it's otherwise too close to tell if one is within that margin. Signs are counted likewise. A percentage is null where the mean size is within the margin. Agreement between methods doesn't show that they're right.", "quantities": [{"quantity": "the lowest temperature at which the film grows, limited or not, in K", "methods_and_checks": ["Our own mean-field simulations of thermal ALD on one face of the film, every 25 °C from 50 to 650 °C, with rate constants from plane-wave DFT: rev-vdW-DF2's structures and vibrations, and each functional's single points. Doses are 10 Pa of the precursor for 2 s and 100 Pa of each co-reactant for 10 s. optB88-vdW is close kin to rev-vdW-DF2, and RPBE has no dispersion, which can give a molecule a false barrier to landing. The model has only the film's own surface and buries free carbon only where a quantity says so, so it can miss the decomposition that ends a real window. It assumes that by-products never return, so that an uphill cycle can run, that a dose of Si or B limits itself, and that just one layer of a compound film can react in a cycle, and mixes freely. It also assumes that H and a co-reactant's own species don't crowd the precursor's, though in DFT's layers they do. Many windows rest on that, so a note gives rev-vdW-DF2's value with shared crowding where it differs. Each cycle has its own list of steps, whose choice can change a carbon-bearing precursor's growth hundreds of times, and decide whether there is any. A full layer can jam, since a step's products need their whole size in it, which can give a false lack of growth. Growth can be very sensitive to those sizes: making one residue 7% smaller cut one cycle's a hundredfold, and giving fragments that differ only in H their own sizes, in place of one, moved some onsets by over 200 K, in several functionals alike. Growth counts as the film's where it's near its composition, the precursor doesn't go on depositing with its residues, and no one foreign solid stays favoured, with over one atom a nm² of its foreign elements on the face, through all the doses (in unlimited growth, the precursor's) of the last cycle, or of most of the last ones where they swing. One usually is after some dose, so a real film may be impure. Growth doesn't count as self-limited where a longer dose of the precursor, or of a co-reactant with Al or Zn, was found to raise the deposit steeply, to several layers. All four functionals put every checked deposition from a halide, a carbonyl or RuO4 too far uphill, by about half of its enthalpy's mean size, so a lack of growth, or etching, may be false even where they agree. This model missed our pass mark against published processes (70% of each outcome right, and temperatures within 50 K, better than guessing their median and 75% in order). So did an earlier version, whose cases guided its changes. It ran at its own doses, on flat faces, and is fitted to no case, but wasn't built blind to any. Growth counted, self-limited or not, at any temperature that the paper tried, unless one foreign solid stayed favoured. The figures are rev-vdW-DF2's. Its new cases are too few for a pass. Of 6 processes that grew the metal, it grew it in 3, but all of those are just old cases with one more dose. In 6 that grew an oxide or a nitride, it grew no metal, but nothing else either. For 7 precursors, its temperatures of decomposition were a mean 219 K from the published ones (42% of the absolute temperature; +162 K with its sign), or 120 K (23%; +40 K) if their carbon can become graphite, against 85 K for guessing their median. Many of the published ones are only upper bounds, and one is disputed. On the old cases, which are no test of the changes, it grew the metal in 19 of the 24 that did (RPBE in 4, and rev-vdW-DF2 in 2 if every adsorbate crowds every other), and wrongly in 3 of the 11 that didn't. It was off by 78 K (16%; +58 K) in 18 lowest reported temperatures of growth, against 47 K for guessing, and by 267 K (50%; +255 K) in 8 of decomposition, or 126 K (24%; +37 K) with graphite, against 86 K. Temperatures outside 50 to 650 °C count as those ends, and without graphite 9 of the 15 precursors didn't decompose below 650 °C. Most of the processes that grew the metal burn the ligands of Ru, Rh or Ir, and none confirms the model's growth from a chloride, or of a silicide or an aluminide. The model also missed our pass mark on published processes for Co, Cu, Ni, Pt, W and four nitrides, with no silicide or aluminide among them. They were listed beforehand, but the model was then changed after runs on closely related cycles, and a few weren't calculated. In rev-vdW-DF2 it grew the metal in 13 of 15 that did (7 if every adsorbate crowds every other, and 4 in RPBE), though two of those were only a Cu precursor's own decomposition. The count stayed at 13 until more of nitrogen's steps were added, which made it 14, but that came after these results had been seen, so the gain is no test. It grew the metal in just 2 of 12 more that had been set aside as poorer tests. It grew a conducting nitride in 2 of 10 that did, and only from 450 °C. Of 28 that gave an oxide, another nitride or nothing, it wrongly grew the conductor in 11 (4 with that crowding), and nothing in 14. With O₂ or O₃ as the only co-reactant, all 12 processes of Co, Cu, Ni and W really gave oxides, but it gave the metal in 7. It was off by a mean 122 K (23% of the absolute temperature; +89 K with its sign) in 11 lowest reported temperatures of growth, most of all on the nitrides, against 79 K for guessing their median. In 11 temperatures of decomposition, many only bounds and none on Cu or Ni, it was off by 264 K (51%; +264 K), or 135 K (26%; +84 K) with graphite, against 66 K. Those figures count as 650 °C the 2 that didn't grow below that, and the 7 that didn't decompose (1 with graphite)."], "members": [{"member": "Al(C2H5)3", "note": "None up to 923 K in rev-vdW-DF2, r²SCAN+rVV10, optB88-vdW and RPBE. The precursor's carbon has no sink in the model's main runs, so any that stays shuts the face, and limits the growth by assumption. A lack of deposition by the precursor alone, or a window's upper end, is therefore no sign that it's stable. In the other limit, if its carbon can also become graphite with no barrier, which may be too easy, the precursor alone first goes on depositing at 425 °C in rev-vdW-DF2. Only bare C atoms and chains become graphite, so any other fragments can jam the face, and delay that by over 100 K. Each functional takes free Ni(tmeda)Cl2 at its own lowest spin, with 0 unpaired electrons in rev-vdW-DF2, but 2 in r²SCAN+rVV10 and 2 in RPBE. On the face they all began from rev-vdW-DF2's spin, so one that favours another may bind it too weakly, by up to several tenths of an eV."}, {"member": "Al(CH3)2Cl and then H2", "note": "None up to 923 K in rev-vdW-DF2, r²SCAN+rVV10 and optB88-vdW. With shared crowding, 823 K. The precursor's carbon has no sink in the model's main runs, so any that stays shuts the face, and limits the growth by assumption. A lack of deposition by the precursor alone, or a window's upper end, is therefore no sign that it's stable. In the other limit, if its carbon can also become graphite with no barrier, which may be too easy, the precursor alone first goes on depositing at 425 °C in rev-vdW-DF2. Only bare C atoms and chains become graphite, so any other fragments can jam the face, and delay that by over 100 K. Each functional takes free Ni(tmeda)Cl2 at its own lowest spin, with 0 unpaired electrons in rev-vdW-DF2, but 2 in r²SCAN+rVV10 and 2 in RPBE. On the face they all began from rev-vdW-DF2's spin, so one that favours another may bind it too weakly, by up to several tenths of an eV. ", "RPBE": 773.0}, {"member": "Al(CH3)3", "note": "None up to 923 K in rev-vdW-DF2, r²SCAN+rVV10, optB88-vdW and RPBE. The precursor's carbon has no sink in the model's main runs, so any that stays shuts the face, and limits the growth by assumption. A lack of deposition by the precursor alone, or a window's upper end, is therefore no sign that it's stable. In the other limit, if its carbon can also become graphite with no barrier, which may be too easy, the precursor alone first goes on depositing at 425 °C in rev-vdW-DF2. Only bare C atoms and chains become graphite, so any other fragments can jam the face, and delay that by over 100 K. Each functional takes free Ni(tmeda)Cl2 at its own lowest spin, with 0 unpaired electrons in rev-vdW-DF2, but 2 in r²SCAN+rVV10 and 2 in RPBE. On the face they all began from rev-vdW-DF2's spin, so one that favours another may bind it too weakly, by up to several tenths of an eV."}, {"member": "Al(CH3)3 and then H2", "note": "None up to 923 K in rev-vdW-DF2, r²SCAN+rVV10, optB88-vdW and RPBE. With shared crowding, 823 K. The precursor's carbon has no sink in the model's main runs, so any that stays shuts the face, and limits the growth by assumption. A lack of deposition by the precursor alone, or a window's upper end, is therefore no sign that it's stable. In the other limit, if its carbon can also become graphite with no barrier, which may be too easy, the precursor alone first goes on depositing at 425 °C in rev-vdW-DF2. Only bare C atoms and chains become graphite, so any other fragments can jam the face, and delay that by over 100 K. Each functional takes free Ni(tmeda)Cl2 at its own lowest spin, with 0 unpaired electrons in rev-vdW-DF2, but 2 in r²SCAN+rVV10 and 2 in RPBE. On the face they all began from rev-vdW-DF2's spin, so one that favours another may bind it too weakly, by up to several tenths of an eV. "}, {"member": "Al(CH3CH(CH2)CH3)3", "note": "None up to 923 K in rev-vdW-DF2, r²SCAN+rVV10, optB88-vdW and RPBE. The precursor's carbon has no sink in the model's main runs, so any that stays shuts the face, and limits the growth by assumption. A lack of deposition by the precursor alone, or a window's upper end, is therefore no sign that it's stable. In the other limit, if its carbon can also become graphite with no barrier, which may be too easy, the precursor alone first goes on depositing at 425 °C in rev-vdW-DF2. Only bare C atoms and chains become graphite, so any other fragments can jam the face, and delay that by over 100 K. Each functional takes free Ni(tmeda)Cl2 at its own lowest spin, with 0 unpaired electrons in rev-vdW-DF2, but 2 in r²SCAN+rVV10 and 2 in RPBE. On the face they all began from rev-vdW-DF2's spin, so one that favours another may bind it too weakly, by up to several tenths of an eV. "}, {"member": "Al(N(CH3)2)3 and then H2", "note": "None up to 923 K in rev-vdW-DF2, r²SCAN+rVV10, optB88-vdW and RPBE. The cycles already deposit from 598 K in r²SCAN+rVV10 (solid AlN) and 448 K in optB88-vdW (solid C), and only the favouring of that solid keeps this from counting. How much of it would form wasn't calculated. The precursor's carbon has no sink in the model's main runs, so any that stays shuts the face, and limits the growth by assumption. A lack of deposition by the precursor alone, or a window's upper end, is therefore no sign that it's stable. In the other limit, if its carbon can also become graphite with no barrier, which may be too easy, the precursor alone first goes on depositing at 425 °C in rev-vdW-DF2. Only bare C atoms and chains become graphite, so any other fragments can jam the face, and delay that by over 100 K. Each functional takes free Ni(tmeda)Cl2 at its own lowest spin, with 0 unpaired electrons in rev-vdW-DF2, but 2 in r²SCAN+rVV10 and 2 in RPBE. On the face they all began from rev-vdW-DF2's spin, so one that favours another may bind it too weakly, by up to several tenths of an eV. At 375 °C in r²SCAN+rVV10; 325 to 350 °C in optB88-vdW the cycles don't settle, but swing, and their mean is given. Such swings need the model's uniform layer, and may not be real. In rev-vdW-DF2 at 350 to 400 °C a dose converts or removes nearly all of the main solid in the one layer within reach, so with a deeper reach it might go on."}, {"member": "AlCl3 and then H2", "note": "None up to 923 K in rev-vdW-DF2, r²SCAN+rVV10, optB88-vdW and RPBE. The precursor's carbon has no sink in the model's main runs, so any that stays shuts the face, and limits the growth by assumption. A lack of deposition by the precursor alone, or a window's upper end, is therefore no sign that it's stable. In the other limit, if its carbon can also become graphite with no barrier, which may be too easy, the precursor alone first goes on depositing at 425 °C in rev-vdW-DF2. Only bare C atoms and chains become graphite, so any other fragments can jam the face, and delay that by over 100 K. Each functional takes free Ni(tmeda)Cl2 at its own lowest spin, with 0 unpaired electrons in rev-vdW-DF2, but 2 in r²SCAN+rVV10 and 2 in RPBE. On the face they all began from rev-vdW-DF2's spin, so one that favours another may bind it too weakly, by up to several tenths of an eV."}, {"member": "AlH(CH3)2", "note": "None up to 923 K in rev-vdW-DF2, r²SCAN+rVV10, optB88-vdW and RPBE. The precursor's carbon has no sink in the model's main runs, so any that stays shuts the face, and limits the growth by assumption. A lack of deposition by the precursor alone, or a window's upper end, is therefore no sign that it's stable. In the other limit, if its carbon can also become graphite with no barrier, which may be too easy, the precursor alone first goes on depositing at 425 °C in rev-vdW-DF2. Only bare C atoms and chains become graphite, so any other fragments can jam the face, and delay that by over 100 K. Each functional takes free Ni(tmeda)Cl2 at its own lowest spin, with 0 unpaired electrons in rev-vdW-DF2, but 2 in r²SCAN+rVV10 and 2 in RPBE. On the face they all began from rev-vdW-DF2's spin, so one that favours another may bind it too weakly, by up to several tenths of an eV. Near or below the simulated amounts of Al(CH3)*, DFT's layers rebuild the face or react, so their saturation is unsure, and a real face may go on reacting."}, {"member": "AlH3(N(CH3)3)", "note": "None up to 923 K in rev-vdW-DF2, r²SCAN+rVV10, optB88-vdW and RPBE. The precursor's carbon has no sink in the model's main runs, so any that stays shuts the face, and limits the growth by assumption. A lack of deposition by the precursor alone, or a window's upper end, is therefore no sign that it's stable. In the other limit, if its carbon can also become graphite with no barrier, which may be too easy, the precursor alone first goes on depositing at 425 °C in rev-vdW-DF2. Only bare C atoms and chains become graphite, so any other fragments can jam the face, and delay that by over 100 K. In rev-vdW-DF2 the equations couldn't be integrated at some temperatures up to 400 °C, which count as giving no growth. AlCl3 leaves as fast as its vapour pressure in the model allows at 50 to 75 °C in optB88-vdW. That rate is an upper bound, and the pressure can be several powers of ten off, so any etching, onset or end of growth there is unsure. Each functional takes free Ni(tmeda)Cl2 at its own lowest spin, with 0 unpaired electrons in rev-vdW-DF2, but 2 in r²SCAN+rVV10 and 2 in RPBE. On the face they all began from rev-vdW-DF2's spin, so one that favours another may bind it too weakly, by up to several tenths of an eV. At 75 °C in rev-vdW-DF2; 50 and 100 °C in optB88-vdW the cycles don't settle, but swing, and their mean is given. Such swings need the model's uniform layer, and may not be real. In rev-vdW-DF2 at 375 to 400 °C a dose converts or removes nearly all of the main solid in the one layer within reach, so with a deeper reach it might go on."}, {"member": "AlI3 and then H2", "note": "None up to 923 K in optB88-vdW and RPBE. With shared crowding, 798 K. The cycles already deposit from 623 K in rev-vdW-DF2 (solid AlN), and only the favouring of that solid keeps this from counting. How much of it would form wasn't calculated. The precursor's carbon has no sink in the model's main runs, so any that stays shuts the face, and limits the growth by assumption. A lack of deposition by the precursor alone, or a window's upper end, is therefore no sign that it's stable. In the other limit, if its carbon can also become graphite with no barrier, which may be too easy, the precursor alone first goes on depositing at 425 °C in rev-vdW-DF2. Only bare C atoms and chains become graphite, so any other fragments can jam the face, and delay that by over 100 K. Each functional takes free Ni(tmeda)Cl2 at its own lowest spin, with 0 unpaired electrons in rev-vdW-DF2, but 2 in r²SCAN+rVV10 and 2 in RPBE. On the face they all began from rev-vdW-DF2's spin, so one that favours another may bind it too weakly, by up to several tenths of an eV. In rev-vdW-DF2 at 375 to 400 °C a dose converts or removes nearly all of the main solid in the one layer within reach, so with a deeper reach it might go on.", "rev-vdW-DF2": 723.0, "r²SCAN+rVV10": 723.0}]}, {"quantity": "the width of the film's window of self-limited growth up to 400 °C, in K (25 for each temperature in it)", "methods_and_checks": ["Our own mean-field simulations of thermal ALD on one face of the film, every 25 °C from 50 to 650 °C, with rate constants from plane-wave DFT: rev-vdW-DF2's structures and vibrations, and each functional's single points. Doses are 10 Pa of the precursor for 2 s and 100 Pa of each co-reactant for 10 s. optB88-vdW is close kin to rev-vdW-DF2, and RPBE has no dispersion, which can give a molecule a false barrier to landing. The model has only the film's own surface and buries free carbon only where a quantity says so, so it can miss the decomposition that ends a real window. It assumes that by-products never return, so that an uphill cycle can run, that a dose of Si or B limits itself, and that just one layer of a compound film can react in a cycle, and mixes freely. It also assumes that H and a co-reactant's own species don't crowd the precursor's, though in DFT's layers they do. Many windows rest on that, so a note gives rev-vdW-DF2's value with shared crowding where it differs. Each cycle has its own list of steps, whose choice can change a carbon-bearing precursor's growth hundreds of times, and decide whether there is any. A full layer can jam, since a step's products need their whole size in it, which can give a false lack of growth. Growth can be very sensitive to those sizes: making one residue 7% smaller cut one cycle's a hundredfold, and giving fragments that differ only in H their own sizes, in place of one, moved some onsets by over 200 K, in several functionals alike. Growth counts as the film's where it's near its composition, the precursor doesn't go on depositing with its residues, and no one foreign solid stays favoured, with over one atom a nm² of its foreign elements on the face, through all the doses (in unlimited growth, the precursor's) of the last cycle, or of most of the last ones where they swing. One usually is after some dose, so a real film may be impure. Growth doesn't count as self-limited where a longer dose of the precursor, or of a co-reactant with Al or Zn, was found to raise the deposit steeply, to several layers. All four functionals put every checked deposition from a halide, a carbonyl or RuO4 too far uphill, by about half of its enthalpy's mean size, so a lack of growth, or etching, may be false even where they agree. This model missed our pass mark against published processes (70% of each outcome right, and temperatures within 50 K, better than guessing their median and 75% in order). So did an earlier version, whose cases guided its changes. It ran at its own doses, on flat faces, and is fitted to no case, but wasn't built blind to any. Growth counted, self-limited or not, at any temperature that the paper tried, unless one foreign solid stayed favoured. The figures are rev-vdW-DF2's. Its new cases are too few for a pass. Of 6 processes that grew the metal, it grew it in 3, but all of those are just old cases with one more dose. In 6 that grew an oxide or a nitride, it grew no metal, but nothing else either. For 7 precursors, its temperatures of decomposition were a mean 219 K from the published ones (42% of the absolute temperature; +162 K with its sign), or 120 K (23%; +40 K) if their carbon can become graphite, against 85 K for guessing their median. Many of the published ones are only upper bounds, and one is disputed. On the old cases, which are no test of the changes, it grew the metal in 19 of the 24 that did (RPBE in 4, and rev-vdW-DF2 in 2 if every adsorbate crowds every other), and wrongly in 3 of the 11 that didn't. It was off by 78 K (16%; +58 K) in 18 lowest reported temperatures of growth, against 47 K for guessing, and by 267 K (50%; +255 K) in 8 of decomposition, or 126 K (24%; +37 K) with graphite, against 86 K. Temperatures outside 50 to 650 °C count as those ends, and without graphite 9 of the 15 precursors didn't decompose below 650 °C. Most of the processes that grew the metal burn the ligands of Ru, Rh or Ir, and none confirms the model's growth from a chloride, or of a silicide or an aluminide. The model also missed our pass mark on published processes for Co, Cu, Ni, Pt, W and four nitrides, with no silicide or aluminide among them. They were listed beforehand, but the model was then changed after runs on closely related cycles, and a few weren't calculated. In rev-vdW-DF2 it grew the metal in 13 of 15 that did (7 if every adsorbate crowds every other, and 4 in RPBE), though two of those were only a Cu precursor's own decomposition. The count stayed at 13 until more of nitrogen's steps were added, which made it 14, but that came after these results had been seen, so the gain is no test. It grew the metal in just 2 of 12 more that had been set aside as poorer tests. It grew a conducting nitride in 2 of 10 that did, and only from 450 °C. Of 28 that gave an oxide, another nitride or nothing, it wrongly grew the conductor in 11 (4 with that crowding), and nothing in 14. With O₂ or O₃ as the only co-reactant, all 12 processes of Co, Cu, Ni and W really gave oxides, but it gave the metal in 7. It was off by a mean 122 K (23% of the absolute temperature; +89 K with its sign) in 11 lowest reported temperatures of growth, most of all on the nitrides, against 79 K for guessing their median. In 11 temperatures of decomposition, many only bounds and none on Cu or Ni, it was off by 264 K (51%; +264 K), or 135 K (26%; +84 K) with graphite, against 66 K. Those figures count as 650 °C the 2 that didn't grow below that, and the 7 that didn't decompose (1 with graphite)."], "members": [{"member": "Al(C2H5)3", "note": "The precursor's carbon has no sink in the model's main runs, so any that stays shuts the face, and limits the growth by assumption. A lack of deposition by the precursor alone, or a window's upper end, is therefore no sign that it's stable. In the other limit, if its carbon can also become graphite with no barrier, which may be too easy, the precursor alone first goes on depositing at 425 °C in rev-vdW-DF2. Only bare C atoms and chains become graphite, so any other fragments can jam the face, and delay that by over 100 K. Each functional takes free Ni(tmeda)Cl2 at its own lowest spin, with 0 unpaired electrons in rev-vdW-DF2, but 2 in r²SCAN+rVV10 and 2 in RPBE. On the face they all began from rev-vdW-DF2's spin, so one that favours another may bind it too weakly, by up to several tenths of an eV.", "rev-vdW-DF2": 0.0, "r²SCAN+rVV10": 0.0, "optB88-vdW": 0.0, "RPBE": 0.0}, {"member": "Al(CH3)2Cl and then H2", "note": "The precursor's carbon has no sink in the model's main runs, so any that stays shuts the face, and limits the growth by assumption. A lack of deposition by the precursor alone, or a window's upper end, is therefore no sign that it's stable. In the other limit, if its carbon can also become graphite with no barrier, which may be too easy, the precursor alone first goes on depositing at 425 °C in rev-vdW-DF2. Only bare C atoms and chains become graphite, so any other fragments can jam the face, and delay that by over 100 K. Each functional takes free Ni(tmeda)Cl2 at its own lowest spin, with 0 unpaired electrons in rev-vdW-DF2, but 2 in r²SCAN+rVV10 and 2 in RPBE. On the face they all began from rev-vdW-DF2's spin, so one that favours another may bind it too weakly, by up to several tenths of an eV. ", "rev-vdW-DF2": 0.0, "r²SCAN+rVV10": 0.0, "optB88-vdW": 0.0, "RPBE": 0.0}, {"member": "Al(CH3)3", "note": "The precursor's carbon has no sink in the model's main runs, so any that stays shuts the face, and limits the growth by assumption. A lack of deposition by the precursor alone, or a window's upper end, is therefore no sign that it's stable. In the other limit, if its carbon can also become graphite with no barrier, which may be too easy, the precursor alone first goes on depositing at 425 °C in rev-vdW-DF2. Only bare C atoms and chains become graphite, so any other fragments can jam the face, and delay that by over 100 K. Each functional takes free Ni(tmeda)Cl2 at its own lowest spin, with 0 unpaired electrons in rev-vdW-DF2, but 2 in r²SCAN+rVV10 and 2 in RPBE. On the face they all began from rev-vdW-DF2's spin, so one that favours another may bind it too weakly, by up to several tenths of an eV.", "rev-vdW-DF2": 0.0, "r²SCAN+rVV10": 0.0, "optB88-vdW": 0.0, "RPBE": 0.0}, {"member": "Al(CH3)3 and then H2", "note": "The precursor's carbon has no sink in the model's main runs, so any that stays shuts the face, and limits the growth by assumption. A lack of deposition by the precursor alone, or a window's upper end, is therefore no sign that it's stable. In the other limit, if its carbon can also become graphite with no barrier, which may be too easy, the precursor alone first goes on depositing at 425 °C in rev-vdW-DF2. Only bare C atoms and chains become graphite, so any other fragments can jam the face, and delay that by over 100 K. Each functional takes free Ni(tmeda)Cl2 at its own lowest spin, with 0 unpaired electrons in rev-vdW-DF2, but 2 in r²SCAN+rVV10 and 2 in RPBE. On the face they all began from rev-vdW-DF2's spin, so one that favours another may bind it too weakly, by up to several tenths of an eV. ", "rev-vdW-DF2": 0.0, "r²SCAN+rVV10": 0.0, "optB88-vdW": 0.0, "RPBE": 0.0}, {"member": "Al(CH3CH(CH2)CH3)3", "note": "The precursor's carbon has no sink in the model's main runs, so any that stays shuts the face, and limits the growth by assumption. A lack of deposition by the precursor alone, or a window's upper end, is therefore no sign that it's stable. In the other limit, if its carbon can also become graphite with no barrier, which may be too easy, the precursor alone first goes on depositing at 425 °C in rev-vdW-DF2. Only bare C atoms and chains become graphite, so any other fragments can jam the face, and delay that by over 100 K. Each functional takes free Ni(tmeda)Cl2 at its own lowest spin, with 0 unpaired electrons in rev-vdW-DF2, but 2 in r²SCAN+rVV10 and 2 in RPBE. On the face they all began from rev-vdW-DF2's spin, so one that favours another may bind it too weakly, by up to several tenths of an eV. ", "rev-vdW-DF2": 0.0, "r²SCAN+rVV10": 0.0, "optB88-vdW": 0.0, "RPBE": 0.0}, {"member": "Al(N(CH3)2)3 and then H2", "note": "The precursor's carbon has no sink in the model's main runs, so any that stays shuts the face, and limits the growth by assumption. A lack of deposition by the precursor alone, or a window's upper end, is therefore no sign that it's stable. In the other limit, if its carbon can also become graphite with no barrier, which may be too easy, the precursor alone first goes on depositing at 425 °C in rev-vdW-DF2. Only bare C atoms and chains become graphite, so any other fragments can jam the face, and delay that by over 100 K. Each functional takes free Ni(tmeda)Cl2 at its own lowest spin, with 0 unpaired electrons in rev-vdW-DF2, but 2 in r²SCAN+rVV10 and 2 in RPBE. On the face they all began from rev-vdW-DF2's spin, so one that favours another may bind it too weakly, by up to several tenths of an eV. At 375 °C in r²SCAN+rVV10; 325 to 350 °C in optB88-vdW the cycles don't settle, but swing, and their mean is given. Such swings need the model's uniform layer, and may not be real. In rev-vdW-DF2 at 350 to 400 °C a dose converts or removes nearly all of the main solid in the one layer within reach, so with a deeper reach it might go on.", "rev-vdW-DF2": 0.0, "r²SCAN+rVV10": 0.0, "optB88-vdW": 0.0, "RPBE": 0.0}, {"member": "AlCl3 and then H2", "note": "The precursor's carbon has no sink in the model's main runs, so any that stays shuts the face, and limits the growth by assumption. A lack of deposition by the precursor alone, or a window's upper end, is therefore no sign that it's stable. In the other limit, if its carbon can also become graphite with no barrier, which may be too easy, the precursor alone first goes on depositing at 425 °C in rev-vdW-DF2. Only bare C atoms and chains become graphite, so any other fragments can jam the face, and delay that by over 100 K. Each functional takes free Ni(tmeda)Cl2 at its own lowest spin, with 0 unpaired electrons in rev-vdW-DF2, but 2 in r²SCAN+rVV10 and 2 in RPBE. On the face they all began from rev-vdW-DF2's spin, so one that favours another may bind it too weakly, by up to several tenths of an eV.", "rev-vdW-DF2": 0.0, "r²SCAN+rVV10": 0.0, "optB88-vdW": 0.0, "RPBE": 0.0}, {"member": "AlH(CH3)2", "note": "The precursor's carbon has no sink in the model's main runs, so any that stays shuts the face, and limits the growth by assumption. A lack of deposition by the precursor alone, or a window's upper end, is therefore no sign that it's stable. In the other limit, if its carbon can also become graphite with no barrier, which may be too easy, the precursor alone first goes on depositing at 425 °C in rev-vdW-DF2. Only bare C atoms and chains become graphite, so any other fragments can jam the face, and delay that by over 100 K. Each functional takes free Ni(tmeda)Cl2 at its own lowest spin, with 0 unpaired electrons in rev-vdW-DF2, but 2 in r²SCAN+rVV10 and 2 in RPBE. On the face they all began from rev-vdW-DF2's spin, so one that favours another may bind it too weakly, by up to several tenths of an eV. Near or below the simulated amounts of Al(CH3)*, DFT's layers rebuild the face or react, so their saturation is unsure, and a real face may go on reacting.", "rev-vdW-DF2": 0.0, "r²SCAN+rVV10": 0.0, "optB88-vdW": 0.0, "RPBE": 0.0}, {"member": "AlH3(N(CH3)3)", "note": "The precursor's carbon has no sink in the model's main runs, so any that stays shuts the face, and limits the growth by assumption. A lack of deposition by the precursor alone, or a window's upper end, is therefore no sign that it's stable. In the other limit, if its carbon can also become graphite with no barrier, which may be too easy, the precursor alone first goes on depositing at 425 °C in rev-vdW-DF2. Only bare C atoms and chains become graphite, so any other fragments can jam the face, and delay that by over 100 K. In rev-vdW-DF2 the equations couldn't be integrated at some temperatures up to 400 °C, which count as giving no growth. AlCl3 leaves as fast as its vapour pressure in the model allows at 50 to 75 °C in optB88-vdW. That rate is an upper bound, and the pressure can be several powers of ten off, so any etching, onset or end of growth there is unsure. Each functional takes free Ni(tmeda)Cl2 at its own lowest spin, with 0 unpaired electrons in rev-vdW-DF2, but 2 in r²SCAN+rVV10 and 2 in RPBE. On the face they all began from rev-vdW-DF2's spin, so one that favours another may bind it too weakly, by up to several tenths of an eV. At 75 °C in rev-vdW-DF2; 50 and 100 °C in optB88-vdW the cycles don't settle, but swing, and their mean is given. Such swings need the model's uniform layer, and may not be real. In rev-vdW-DF2 at 375 to 400 °C a dose converts or removes nearly all of the main solid in the one layer within reach, so with a deeper reach it might go on.", "rev-vdW-DF2": 0.0, "r²SCAN+rVV10": 0.0, "optB88-vdW": 0.0, "RPBE": 0.0}, {"member": "AlI3 and then H2", "note": "The precursor's carbon has no sink in the model's main runs, so any that stays shuts the face, and limits the growth by assumption. A lack of deposition by the precursor alone, or a window's upper end, is therefore no sign that it's stable. In the other limit, if its carbon can also become graphite with no barrier, which may be too easy, the precursor alone first goes on depositing at 425 °C in rev-vdW-DF2. Only bare C atoms and chains become graphite, so any other fragments can jam the face, and delay that by over 100 K. Each functional takes free Ni(tmeda)Cl2 at its own lowest spin, with 0 unpaired electrons in rev-vdW-DF2, but 2 in r²SCAN+rVV10 and 2 in RPBE. On the face they all began from rev-vdW-DF2's spin, so one that favours another may bind it too weakly, by up to several tenths of an eV. In rev-vdW-DF2 at 375 to 400 °C a dose converts or removes nearly all of the main solid in the one layer within reach, so with a deeper reach it might go on.", "rev-vdW-DF2": 0.0, "r²SCAN+rVV10": 0.0, "optB88-vdW": 0.0, "RPBE": 0.0}], "agreement": {"margin": 25.0, "all methods but RPBE": {"on_each_member's_sign": {"agree": 0, "disagree": 0, "too_close_to_tell": 10}, "on_each_pair's_order": {"agree": 0, "disagree": 0, "too_close_to_tell": 45}}, "all methods": {"on_each_member's_sign": {"agree": 0, "disagree": 0, "too_close_to_tell": 10}, "on_each_pair's_order": {"agree": 0, "disagree": 0, "too_close_to_tell": 45}}, "r²SCAN+rVV10 against rev-vdW-DF2": {"on_each_member's_sign": {"agree": 0, "disagree": 0, "too_close_to_tell": 10}, "on_each_pair's_order": {"agree": 0, "disagree": 0, "too_close_to_tell": 45}, "mean_difference": 0.0, "mean_absolute_difference_as_percent_of_the_mean_size": null, "mean_absolute_difference_in_changes_between_members_as_percent_of_their_mean_size": null}, "optB88-vdW against rev-vdW-DF2": {"on_each_member's_sign": {"agree": 0, "disagree": 0, "too_close_to_tell": 10}, "on_each_pair's_order": {"agree": 0, "disagree": 0, "too_close_to_tell": 45}, "mean_difference": 0.0, "mean_absolute_difference_as_percent_of_the_mean_size": null, "mean_absolute_difference_in_changes_between_members_as_percent_of_their_mean_size": null}, "RPBE against rev-vdW-DF2": {"on_each_member's_sign": {"agree": 0, "disagree": 0, "too_close_to_tell": 10}, "on_each_pair's_order": {"agree": 0, "disagree": 0, "too_close_to_tell": 45}, "mean_difference": 0.0, "mean_absolute_difference_as_percent_of_the_mean_size": null, "mean_absolute_difference_in_changes_between_members_as_percent_of_their_mean_size": null}}}]}